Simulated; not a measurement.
{"series": "Diffusion of Ru along the Σ5 (210)[001] symmetric tilt boundary of metals", "what_changes": "the host", "about": "These values are gathered from the members' own records, and the series may have further members that aren't given here. A pair of members is compared in the methods that have both. The methods disagree on it if two put it in opposite orders, each by more than any stated margin, and it's otherwise too close to tell if one is within that margin. Signs are counted likewise. A percentage is null where the mean size is within the margin. Agreement between methods doesn't show that they're right.", "quantities": [{"quantity": "activation energy in the easiest direction, in eV", "methods_and_checks": ["r²SCAN forms and saddles in the DFT code, from a learned potential's search, with the other methods as single points on those structures, scaled to their own lattices. They're at 0 K, with one defect in a small periodic cell. Each activation energy counts from the lowest state in its own cell, so a boundary that binds the mover can have a higher one than the crystal and still carry more. H, B, C, N and O were made to travel only as interstitials. This sort missed its lab check, of activation energies in metals. Differences between guests in one metal were off by 0.41 eV, or 148% of their measured size. Differences between metals' self-diffusion were off by 0.50 eV, or 54% of their measured size. Most guests' measurements are of the triple product, which includes segregation, and were compared with the route's top over the guest in the perfect crystal. The median of three of our higher-energy boundaries stood for a polycrystal. Each was taken in its easiest direction, though a real polycrystal needs the harder ones too."], "members": [{"member": "Al (fcc)", "note": "For Ru as an interstitial, or on a site beside an interstitial Al atom, at the boundary: at its highest point along [001] the two sides have sheared by 0.5 Å, which one defect couldn't do to a wide boundary, so that barrier may depend on the cell's width.", "r²SCAN": 1.28, "PBEsol": 1.11, "RPBE": 1.03}, {"member": "Cu (fcc)", "r²SCAN": 1.08, "PBEsol": 1.07, "RPBE": 0.86}, {"member": "Mo (bcc)", "note": "For Ru in place of Mo, with one Mo vacancy, at the boundary: in this narrow cell it can travel through its periodic image, by a closed row of displaced atoms or by leaving a part of itself behind, which is no lone defect's route. Such forms, and the hops whose proposed paths do so, were set aside. ", "r²SCAN": 1.85, "PBEsol": 1.94, "RPBE": 1.75}, {"member": "Rh (fcc)", "r²SCAN": 2.16, "PBEsol": 2.29, "RPBE": 1.97}, {"member": "W (bcc)", "r²SCAN": 2.19, "PBEsol": 2.26, "RPBE": 2.09}, {"member": "Ir (fcc)", "r²SCAN": 2.81, "PBEsol": 3.03, "RPBE": 2.63}], "agreement": {"margin": 0.05, "all methods": {"on_each_member's_sign": {"agree": 6, "disagree": 0}, "on_each_pair's_order": {"agree": 13, "disagree": 0, "too_close_to_tell": 2}}, "PBEsol against r²SCAN": {"on_each_member's_sign": {"agree": 6, "disagree": 0}, "on_each_pair's_order": {"agree": 13, "disagree": 0, "too_close_to_tell": 2}, "mean_difference": 0.055, "mean_absolute_difference_as_percent_of_the_mean_size": 6.1, "mean_absolute_difference_in_changes_between_members_as_percent_of_their_mean_size": 20.4}, "RPBE against r²SCAN": {"on_each_member's_sign": {"agree": 6, "disagree": 0}, "on_each_pair's_order": {"agree": 14, "disagree": 0, "too_close_to_tell": 1}, "mean_difference": -0.173, "mean_absolute_difference_as_percent_of_the_mean_size": 9.1, "mean_absolute_difference_in_changes_between_members_as_percent_of_their_mean_size": 9.6}}}, {"quantity": "segregation energy of the lowest state, in eV (negative where it's bound)", "methods_and_checks": ["r²SCAN forms and saddles in the DFT code, from a learned potential's search, with the other methods as single points on those structures, scaled to their own lattices. They're at 0 K, with one defect in a small periodic cell. Each activation energy counts from the lowest state in its own cell, so a boundary that binds the mover can have a higher one than the crystal and still carry more. H, B, C, N and O were made to travel only as interstitials. This sort missed its lab check, of activation energies in metals. Differences between guests in one metal were off by 0.41 eV, or 148% of their measured size. Differences between metals' self-diffusion were off by 0.50 eV, or 54% of their measured size. Most guests' measurements are of the triple product, which includes segregation, and were compared with the route's top over the guest in the perfect crystal. The median of three of our higher-energy boundaries stood for a polycrystal. Each was taken in its easiest direction, though a real polycrystal needs the harder ones too."], "members": [{"member": "Al (fcc)", "note": "For Ru as an interstitial, or on a site beside an interstitial Al atom, at the boundary: at its highest point along [001] the two sides have sheared by 0.5 Å, which one defect couldn't do to a wide boundary, so that barrier may depend on the cell's width.", "r²SCAN": -0.58, "PBEsol": -0.6, "RPBE": -0.55}, {"member": "Cu (fcc)", "r²SCAN": -0.08, "PBEsol": -0.07, "RPBE": 0.03}, {"member": "Mo (bcc)", "note": "For Ru in place of Mo, with one Mo vacancy, at the boundary: in this narrow cell it can travel through its periodic image, by a closed row of displaced atoms or by leaving a part of itself behind, which is no lone defect's route. Such forms, and the hops whose proposed paths do so, were set aside. ", "r²SCAN": -0.96, "PBEsol": -0.93, "RPBE": -0.91}, {"member": "Rh (fcc)", "note": "For Ru in place of Rh, with one Rh vacancy, in the perfect crystal: the final single point at its highest point in any direction is magnetic, which lowers it by 0.15 eV in r²SCAN, and it wasn't relaxed in that state.", "r²SCAN": -0.06, "PBEsol": -0.05, "RPBE": -0.05}, {"member": "W (bcc)", "r²SCAN": -1.46, "PBEsol": -1.4, "RPBE": -1.38}, {"member": "Ir (fcc)", "note": "For Ru in place of Ir, with one Ir vacancy, in the perfect crystal: the final single point at its highest point in any direction is magnetic, which lowers it by 0.11 eV in r²SCAN, and it wasn't relaxed in that state.", "r²SCAN": -0.02, "PBEsol": -0.02, "RPBE": -0.02}], "agreement": {"margin": 0.05, "all methods": {"on_each_member's_sign": {"agree": 3, "disagree": 0, "too_close_to_tell": 3}, "on_each_pair's_order": {"agree": 12, "disagree": 0, "too_close_to_tell": 3}}, "PBEsol against r²SCAN": {"on_each_member's_sign": {"agree": 4, "disagree": 0, "too_close_to_tell": 2}, "on_each_pair's_order": {"agree": 12, "disagree": 0, "too_close_to_tell": 3}, "mean_difference": 0.015, "mean_absolute_difference_as_percent_of_the_mean_size": 4.1, "mean_absolute_difference_in_changes_between_members_as_percent_of_their_mean_size": 4.7}, "RPBE against r²SCAN": {"on_each_member's_sign": {"agree": 3, "disagree": 0, "too_close_to_tell": 3}, "on_each_pair's_order": {"agree": 12, "disagree": 0, "too_close_to_tell": 3}, "mean_difference": 0.0467, "mean_absolute_difference_as_percent_of_the_mean_size": 8.9, "mean_absolute_difference_in_changes_between_members_as_percent_of_their_mean_size": 7.5}}}, {"quantity": "activation energy in the easiest direction less the perfect crystal's, in eV", "methods_and_checks": ["r²SCAN forms and saddles in the DFT code, from a learned potential's search, with the other methods as single points on those structures, scaled to their own lattices. They're at 0 K, with one defect in a small periodic cell. Each activation energy counts from the lowest state in its own cell, so a boundary that binds the mover can have a higher one than the crystal and still carry more. H, B, C, N and O were made to travel only as interstitials. This sort missed its lab check, of activation energies in metals. Differences between guests in one metal were off by 0.41 eV, or 148% of their measured size. Differences between metals' self-diffusion were off by 0.50 eV, or 54% of their measured size. Most guests' measurements are of the triple product, which includes segregation, and were compared with the route's top over the guest in the perfect crystal. The median of three of our higher-energy boundaries stood for a polycrystal. Each was taken in its easiest direction, though a real polycrystal needs the harder ones too."], "members": [{"member": "Al (fcc)", "note": "For Ru as an interstitial, or on a site beside an interstitial Al atom, at the boundary: at its highest point along [001] the two sides have sheared by 0.5 Å, which one defect couldn't do to a wide boundary, so that barrier may depend on the cell's width.", "r²SCAN": -1.56, "PBEsol": -1.55, "RPBE": -1.36}, {"member": "Cu (fcc)", "r²SCAN": -1.32, "PBEsol": -1.49, "RPBE": -1.34}, {"member": "Mo (bcc)", "note": "For Ru in place of Mo, with one Mo vacancy, at the boundary: in this narrow cell it can travel through its periodic image, by a closed row of displaced atoms or by leaving a part of itself behind, which is no lone defect's route. Such forms, and the hops whose proposed paths do so, were set aside. ", "r²SCAN": -2.08, "PBEsol": -1.82, "RPBE": -1.75}, {"member": "Rh (fcc)", "note": "For Ru in place of Rh, with one Rh vacancy, in the perfect crystal: the final single point at its highest point in any direction is magnetic, which lowers it by 0.15 eV in r²SCAN, and it wasn't relaxed in that state.", "r²SCAN": -1.76, "PBEsol": -2.15, "RPBE": -1.79}, {"member": "W (bcc)", "r²SCAN": -2.65, "PBEsol": -2.29, "RPBE": -2.2}, {"member": "Ir (fcc)", "note": "For Ru in place of Ir, with one Ir vacancy, in the perfect crystal: the final single point at its highest point in any direction is magnetic, which lowers it by 0.11 eV in r²SCAN, and it wasn't relaxed in that state.", "r²SCAN": -1.61, "PBEsol": -1.87, "RPBE": -1.62}], "agreement": {"margin": 0.05, "all methods": {"on_each_member's_sign": {"agree": 6, "disagree": 0}, "on_each_pair's_order": {"agree": 11, "disagree": 1, "too_close_to_tell": 3}}, "PBEsol against r²SCAN": {"on_each_member's_sign": {"agree": 6, "disagree": 0}, "on_each_pair's_order": {"agree": 12, "disagree": 1, "too_close_to_tell": 2}, "mean_difference": -0.0317, "mean_absolute_difference_as_percent_of_the_mean_size": 13.2, "mean_absolute_difference_in_changes_between_members_as_percent_of_their_mean_size": 65.7}, "RPBE against r²SCAN": {"on_each_member's_sign": {"agree": 6, "disagree": 0}, "on_each_pair's_order": {"agree": 12, "disagree": 0, "too_close_to_tell": 3}, "mean_difference": 0.153, "mean_absolute_difference_as_percent_of_the_mean_size": 9.5, "mean_absolute_difference_in_changes_between_members_as_percent_of_their_mean_size": 43.8}}}, {"quantity": "activation energy of that mover's dilute flux in the easiest direction less the perfect crystal's, in eV (with the segregation energy counted)", "methods_and_checks": ["r²SCAN forms and saddles in the DFT code, from a learned potential's search, with the other methods as single points on those structures, scaled to their own lattices. They're at 0 K, with one defect in a small periodic cell. Each activation energy counts from the lowest state in its own cell, so a boundary that binds the mover can have a higher one than the crystal and still carry more. H, B, C, N and O were made to travel only as interstitials. This sort missed its lab check, of activation energies in metals. Differences between guests in one metal were off by 0.41 eV, or 148% of their measured size. Differences between metals' self-diffusion were off by 0.50 eV, or 54% of their measured size. Most guests' measurements are of the triple product, which includes segregation, and were compared with the route's top over the guest in the perfect crystal. The median of three of our higher-energy boundaries stood for a polycrystal. Each was taken in its easiest direction, though a real polycrystal needs the harder ones too."], "members": [{"member": "Al (fcc)", "note": "For Ru as an interstitial, or on a site beside an interstitial Al atom, at the boundary: at its highest point along [001] the two sides have sheared by 0.5 Å, which one defect couldn't do to a wide boundary, so that barrier may depend on the cell's width.", "r²SCAN": -2.13, "PBEsol": -2.16, "RPBE": -1.9}, {"member": "Cu (fcc)", "r²SCAN": -1.4, "PBEsol": -1.56, "RPBE": -1.31}, {"member": "Mo (bcc)", "note": "For Ru in place of Mo, with one Mo vacancy, at the boundary: in this narrow cell it can travel through its periodic image, by a closed row of displaced atoms or by leaving a part of itself behind, which is no lone defect's route. Such forms, and the hops whose proposed paths do so, were set aside. ", "r²SCAN": -3.04, "PBEsol": -2.74, "RPBE": -2.65}, {"member": "Rh (fcc)", "note": "For Ru in place of Rh, with one Rh vacancy, in the perfect crystal: the final single point at its highest point in any direction is magnetic, which lowers it by 0.15 eV in r²SCAN, and it wasn't relaxed in that state.", "r²SCAN": -1.82, "PBEsol": -2.2, "RPBE": -1.84}, {"member": "W (bcc)", "r²SCAN": -4.11, "PBEsol": -3.69, "RPBE": -3.58}, {"member": "Ir (fcc)", "note": "For Ru in place of Ir, with one Ir vacancy, in the perfect crystal: the final single point at its highest point in any direction is magnetic, which lowers it by 0.11 eV in r²SCAN, and it wasn't relaxed in that state.", "r²SCAN": -1.63, "PBEsol": -1.89, "RPBE": -1.64}], "agreement": {"margin": 0.05, "all methods": {"on_each_member's_sign": {"agree": 6, "disagree": 0}, "on_each_pair's_order": {"agree": 14, "disagree": 0, "too_close_to_tell": 1}}, "PBEsol against r²SCAN": {"on_each_member's_sign": {"agree": 6, "disagree": 0}, "on_each_pair's_order": {"agree": 14, "disagree": 0, "too_close_to_tell": 1}, "mean_difference": -0.0183, "mean_absolute_difference_as_percent_of_the_mean_size": 11.0, "mean_absolute_difference_in_changes_between_members_as_percent_of_their_mean_size": 32.1}, "RPBE against r²SCAN": {"on_each_member's_sign": {"agree": 6, "disagree": 0}, "on_each_pair's_order": {"agree": 15, "disagree": 0}, "mean_difference": 0.202, "mean_absolute_difference_as_percent_of_the_mean_size": 9.0, "mean_absolute_difference_in_changes_between_members_as_percent_of_their_mean_size": 22.6}}}]}